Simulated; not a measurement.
{"formula": "RbRhF6", "space_group": "R-3", "property": "magnetic ground state among collinear orders", "method": {"name": "r²SCAN", "program": "our DFT code", "known_error": "On insulators without a U in our tests, it told rightly whether a magnet has a net moment or is an antiferromagnet in 124 of 135, missed measured ordered moments by 0.4 μB on average, and gave an order to 9 of 22 that really have none. Its competing phases and elements may have used any of our builds. Put on one zero, their energies agreed within 0.13 meV per atom in nine of ten, but about one magnetic run in fifty ended in another state."}, "notes": ["The moments are spins alone, and a site's is that within a sphere whose radius is about 0.4 of its atom's shortest bond. That holds only a third to three quarters of a 4d or 5d ion's spin."], "caution": "Some of these results are doubtful; see the notes after them.", "values": {"magnetic_order": "antiferromagnetic", "kind_of_order_is_decided_in_this_method": true, "net_moment_μB_per_formula_unit": 0.0, "site_moments_μB": {"Rh": [1.01, -1.01], "F": [0.12, -0.12, 0.08, -0.08]}, "list_of_orders": [{"order": "spins opposed in all of the Rh–Rh pairs at 5.04 Å", "energy_meV_per_magnetic_atom": -2.4}, {"order": "spins opposed in 5/6 of the Rh–Rh pairs at 5.04 Å", "energy_meV_per_magnetic_atom": -2.0}, {"order": "the ground state's order (spins opposed in 2/3 of the Rh–Rh pairs at 5.04 Å)", "energy_meV_per_magnetic_atom": -1.7}, {"order": "spins opposed in half of the Rh–Rh pairs at 5.04 Å", "energy_meV_per_magnetic_atom": -1.1}, {"order": "parallel spins", "energy_meV_per_magnetic_atom": 0}]}, "structure": {"cell": {"a": 7.571, "c": 7.517}, "sites": [["Rb", "3a", 0, 0, 0], ["Rh", "3b", 0, 0, 0.5], ["F", "18f", 0.0567, 0.223, 0.6446]], "relaxed_in": "r²SCAN", "starting_structure": "a guess, made by putting other elements into another crystal's structure, and relaxing or resizing it with learned potentials"}, "ground_state": {"method": "r²SCAN", "program": "our DFT code", "energy_above_hull_meV_per_atom": 0}, "repeats": [{"of": "relaxation and ground state", "report": ["VASP relaxed RbRhF₆ again in r²SCAN, from our DFT code's structure but with its own starting spins, with VASP's own PAW files and energies of the elements. Our DFT code's values are in brackets.", "It has space group R-3, with a = 7.580 Å (7.571 Å), c = 7.503 Å (7.517 Å), and no atom shifted by more than 0.009 Å within the cell.", "Formation energy: −2.088 eV per atom (−2.075).", "Volume: 15.55 Å³ per atom (15.55).", "Gap: 0.22 eV (0.37).", "Net moment: 2.00 μB per formula unit (0.00).", "Largest site moment: 1.02 μB (1.01).", "Magnetism: undecided, since the lowest states are too close to rank with confidence. One has opposed spins and no net moment, and the results here are for another, which is ferromagnetic, with a net moment of 2.00 μB per formula unit (μ₀M = 0.187 T). The moments within atomic spheres, whose radii are about 0.4 of each atom's shortest bond and so grow with it, are Rh 1.02, F 0.11 μB.", "No state is clearly lower than this one, of those found from six collinear starts. On the structure relaxed from parallel spins, rougher runs with fewer k-points give the states these energies in meV per Rh, by the share of Rh–Rh pairs that are opposed: half at 5.04 Å, −3.2; parallel, 0; all at 5.04 Å, +1.8; 2/3 at 5.04 Å, +5.3. With the full k-points, and relaxed only where that promised a gain, the best other state (all at 5.04 Å) lies 1.8 meV per Rh lower. That is within these runs' error, and here parallel spins are shown. The gap depends on the order: in r²SCAN and on the same k-points, the other state, with opposed spins and no net moment, has a gap that is 0.20 eV wider. The list leaves out further states, from +7.5 up."], "run_times": {"this_calculation": ["VASP, r²SCAN single point, 7 runs: from 48 s (8 atoms, 5×5×5 k-mesh, light settings) to 4.6 min (16 atoms, 4×4×4 k-mesh, spin-polarised, light settings) on 4 vCPUs, summing to 15 min.", "VASP, r²SCAN single point, 5 runs (spin-polarised): from 3.2 min (16 atoms, 98 k-points) to 8.6 min (32 atoms, 49 k-points) on 16 vCPUs (AMD EPYC), summing to 25 min.", "The learned potential PET-OMat, finite-difference Hessian to precondition DFT's relaxation (8 atoms): 6 s on 4 vCPUs (AMD EPYC).", "VASP, r²SCAN relaxation (8 atoms, 81 k-points, spin-polarised, 3 steps): 99 s on 16 vCPUs (Intel Xeon).", "VASP, r²SCAN single point with band energies (8 atoms, 196 k-points, bands at 190 k-points, spin-polarised): 3.6 min on 16 vCPUs (AMD EPYC).", "Together these used 9.0 vCPU-hours."]}}], "notes_on_the_results": {"notes": ["By their coarse meshes of k-points, the list's energies can be several meV off.", "Spins are opposed in 2/3 of the Rh–Rh pairs at 5.04 Å and in 2/3 at 6.65 Å. The spins form alternating (110) layers, 3.8 Å apart.", "This is the lowest state found from seven collinear starts. The list's distances and energies, per Rh, are from rougher runs with fewer k-points, on the structure relaxed from parallel spins. With the two compared states relaxed and with the full k-points, this state lies 6.7 meV per Rh below parallel spins. The order that is lowest in the list ends 4.3 meV per Rh above this one. The list leaves out further states, from −0.9 up.", "In its magnetic order, a distortion strains the crystal by up to 1.1% and shifts atoms by up to 0.03 Å, which is averaged out in the structure that is given.", "Without a U, the gap in r²SCAN of a compound with moments on an open d shell can be several times too narrow.", "The ground state leaves out spin–orbit coupling, which is strong on Rh, and can change or remove the moments, and with them the order and any gap."]}}